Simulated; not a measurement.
{"formula": "La5Ge3C", "space_group": "P6_3/mcm", "property": "relaxed structure and formation energy", "method": {"name": "r²SCAN", "program": "dft", "known_error": "On alloys and other crystals with few anions or none in our tests, it missed measured formation enthalpies by 0.05 eV per atom and volumes by 1.5% on average. Its competing phases and elements may have used any of our builds. Put on one zero, their energies agreed within 0.13 meV per atom in nine of ten, but about one magnetic run in fifty ended in another state."}, "notes": ["A learned potential took the relaxation's first steps, and DFT finished it. No distortion of lower symmetry was looked for, except any that an order of spins or orbitals brings, so the crystal may be unstable against one.", "The hull is built from a list of measured and predicted phases of these elements, in the same method. Most of those were relaxed by a learned potential and then loosely by DFT, which in a few left the potential's cell as it was.", "The states at the Fermi level are averaged over about 0.1 eV.", "A label such as La1 counts that element's sites, in the structure's order.", "Our list of phases has no other structure of this formula, so none was compared."], "structure": {"cell": {"a": 8.994, "c": 7.038}, "sites": [["La", "4d", "1/3", "2/3", 0], ["La", "6g", 0.2201, 0, 0.25], ["Ge", "6g", 0.5831, 0, 0.25], ["C", "2b", 0, 0, 0]], "relaxed_in": "r²SCAN", "before_relaxation": {"source": "a guess, made by putting other elements into another crystal's structure, and relaxing or resizing it with learned potentials", "space_group": "P6_3/mcm", "cell": {"a": 8.949, "c": 6.957}, "sites": [["La", "4d", "1/3", "2/3", 0], ["La", "6g", 0.2219, 0, 0.25], ["Ge", "6g", 0.5875, 0, 0.25], ["C", "2b", 0, 0, 0]]}}, "values": {"formation_energy_eV_per_atom": -0.73, "energy_above_hull_meV_per_atom": 97, "cohesive_energy_eV_per_atom": 5.05, "band_gap_eV": 0.0, "states_at_fermi_level_per_eV_per_atom": 0.96, "unenhanced_sommerfeld_coefficient_mJ_per_K2_per_mol_of_atoms": 2.27, "density_g_per_cm3": 6.23, "volume_Å3_per_atom": 27.39, "magnetic_order": "none", "dimensions_of_bonding": 3, "is_polar": false, "nearest_neighbours_Å": {"La–C": 2.65, "La–Ge": 3.22}, "neighbours": {"La1": "6 Ge at 3.22 Å and 8 La (2 at 3.52 and 6 at 4.02 Å)", "La2": "2 C at 2.65 Å (83° apart), 5 Ge (2 at 3.25, 1 at 3.27 and 2 at 3.94 Å) and 10 La (2 at 3.43, 4 at 4.02 and 4 at 4.04 Å)", "Ge": "9 La (7 at 3.22 to 3.27 and 2 at 3.94 Å) and 2 Ge at 3.82 Å", "C": "6 La at 2.65 Å [CLa₆ octahedron, angles 81 to 99°]"}, "lowest_mixture_of_other_formulas": [{"formula": "La4Ge3", "space_group": "I-43d", "share_of_atoms": 0.591, "formation_energy_eV_per_atom": -0.974, "structure_is_by_analogy": true}, {"formula": "La5Ge2C2", "space_group": "Pbam", "share_of_atoms": 0.36, "formation_energy_eV_per_atom": -0.655}, {"formula": "La4C7", "space_group": "P2_1/c", "share_of_atoms": 0.049, "formation_energy_eV_per_atom": -0.325, "structure_is_by_analogy": true}], "energy_above_that_mixture_meV_per_atom": 97}, "notes_on_the_results": {"notes": ["The formation energy is relative to double hcp La, diamond Ge and graphite.", "The relaxed crystal is itself among the listed phases, one built by analogy with a form of Ce₅Ge₃C.", "No lower state came from starting with parallel or opposed spins."]}, "run_times": {"relaxation_and_ground_state": ["The learned potential PET-MAD, first guess at the structure, which DFT may not use (18 atoms): 12 s on 4 vCPUs (AMD EPYC).", "r²SCAN single point, 5 runs (18 atoms): from 33 s (80 k-points, light settings) to 68 s (36 k-points, spin-polarised) on 4 vCPUs (Intel Xeon), summing to 4.9 min.", "r²SCAN single point, 6 runs (18 atoms): from 11 s to 48 s (both of those: 80 k-points, spin-polarised, light settings) on 16 vCPUs, summing to 3.1 min.", "r²SCAN relaxation (18 atoms, 150 k-points, 5 steps): 18 s on 16 vCPUs (Intel Xeon).", "r²SCAN single point with band energies (18 atoms, 150 k-points, bands at 68 k-points): 41 s on 16 vCPUs (Intel Xeon).", "Together these used 86 vCPU-minutes."]}}